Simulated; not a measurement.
{"property": "ideal shear strength", "host": "ZrO2", "host_structure": "tetragonal", "load": "shear on (0 1 0) along [1 0 0]", "series": ["Ideal strengths of tetragonal ZrO2", "The ideal strength of tetragonal crystals in shear on (0 1 0) along [1 0 0]"], "definition": "The crystal's (0 1 0) planes, whose normal is z, are sheared evenly towards [1 0 0], which is x, with its atoms and the other five stresses relaxed. The ideal strength is the first peak of the true stress against the engineering strain, along a path that keeps the cell's periodicity and the symmetry that the load leaves. It is an upper bound for a crystal with no defects, and real ones usually fail far below it.", "method": "r²SCAN, PBEsol and RPBE each relaxed the crystal and followed its own path, in VASP 6.6.1 (a patched build), in a cell of 6 atoms with 256 k-points and Gaussian smearing of 0.07 eV. All values are from plane waves to 600 eV and the PAW datasets Zr_sv_GW and O_GW_new. Stresses were corrected for the basis's Pulay stress. An optimiser of ours relaxed whatever the load's symmetry leaves free, until what was left should change the stress by about 1% or 0.02 GPa, though a point, even the peak, can be some 6% high where the crystal is about to give way. The highest point was then nudged, within that symmetry, and relaxed again more tightly. A fall of under 2% or 0.03 GPa isn't counted as a peak. The peak is the highest calculated point, so its strain can be off by half a step, and its stress can be about 2% low. HSE06 is a single point at r²SCAN's peak, on 36 k-points. Its stress is the slope of its energy along that path, with r²SCAN's change to the finer mesh added, so it only estimates its own peak. The runs had no spin. r²SCAN's path was tested near its highest stress, and further back if it was unstable there. The test took the phonons by finite displacements (Phonopy), at the 4 wavevectors of a supercell of 24 atoms with 27 k-points, and long waves in every direction from the elastic constants under that stress. It misses instabilities at other wavevectors, and any that has healed by that strain. Wavevectors are in the conventional cell's reciprocal vectors. A long wave's stiffness isn't given where a phonon at Γ is imaginary. Gaps are those on the k-mesh. There is no spin–orbit coupling, zero-point motion or temperature.", "known_errors": "On the cases calculated so far, the main method missed its check against published measurements, most of them taken from abstracts or at second hand: a crystal's lowest limit in shear differed from the stress at an indenter's first pop-in by 38% (1.9 GPa) at the median of 22 crystals, and was the higher in 12, and the order was right in 83% of the pairs whose measurements differ by over 30%. In a sample of cases, a finer k-mesh with less smearing moved most peaks by under 1%, but several metals' by up to 7%. Where a curve pauses, the mesh can also decide whether that pause counts as the first peak, and so change the value severalfold. Single points in a second code, our DFT code, on the same structures gave most peak stresses within 2%, and all over 1 GPa within 6%. Where PBEsol's peak was estimated in the same way as HSE06's, as a test, it missed that functional's own by 1% at the median, but by over 10% in a few cases.", "peak_stress_GPa": {"r2SCAN": 24.2, "PBEsol": 24.1, "RPBE": 15.5, "HSE06": 23.6}, "agreement": "The methods span 8.7 GPa, or 40% of their mean size.", "strain_at_the_peak_percent": {"r2SCAN": 19.5, "PBEsol": 19.8, "RPBE": 13.1}, "how_the_path_ends": {"r2SCAN, PBEsol and RPBE": "The stress passes through a smooth peak."}, "earlier_instability": "In r²SCAN the path becomes unstable at about 7.5% strain and 12.3 GPa, which is 51% of its highest stress, by a long elastic wave that runs along about (-0.4, 0, 0.9) in x, y and z and moves the atoms along (0, 1, 0), or else by a phonon at Γ, which is imaginary in the same test. Beyond that the crystal would leave this path. It may fail there, or turn into a less symmetric form that carries more, which wasn't followed.", "peak_stress_over_modulus_under_this_load_r2SCAN": 0.141, "unstrained_crystal": {"space_group": "P4_2/nmc (137)", "conventional_cell_to_which_the_indices_refer": {"r2SCAN": {"a_ang": 3.601, "c_ang": 5.228}, "PBEsol": {"a_ang": 3.585, "c_ang": 5.179}, "RPBE": {"a_ang": 3.646, "c_ang": 5.373}}, "modulus_under_this_load_from_the_elastic_constants_r2SCAN_GPa": 171, "the_same_from_a_parabola_through_the_path's_first_three_points_r2SCAN_GPa": 172, "structure_r2SCAN": {"cell_ang": [[3.601, 0.0, 0.0], [0.0, 0.0, 3.601], [0.0, -5.228, 0.0]], "atoms_ang": ["Zr 0.000 0.000 0.000", "Zr 1.801 -2.614 1.801", "O 0.000 -1.029 1.801", "O 0.000 -3.643 1.801", "O 1.801 -1.585 0.000", "O 1.801 -4.198 0.000"]}}, "path_r2SCAN": {"columns": ["strain_percent", "stress_GPa", "energy_meV_per_atom", "volume_change_percent", "strain_along_z_percent", "the_Zr–O_bond_that_stretches_most_ang", "gap_eV"], "rows": ["0.0 | 0.0 | 0.0 | 0.0 | 0.0 | 2.399 | 4.59", "1.4 | 2.39 | 1.2 | 0.0 | 0.0 | 2.399 | 4.57", "3.5 | 5.95 | 7.4 | 0.1 | 0.1 | 2.405 | 4.52", "7.0 | 11.6 | 29.2 | 0.4 | 0.4 | 2.426 | 4.3", "10.5 | 16.6 | 64.7 | 0.9 | 0.9 | 2.463 | 4.06", "14.0 | 20.8 | 112.6 | 1.7 | 1.8 | 2.516 | 3.79", "17.5 | 23.8 | 171.7 | 2.9 | 3.4 | 2.601 | 3.57", "19.5 | 24.2 | 208.8 | 4.2 | 4.6 | 2.683 | 3.53", "21.0 | 24.1 | 238.4 | 5.6 | 5.7 | 2.761 | 3.54", "21.9 | 23.4 | 255.7 | 6.8 | 6.4 | 2.828 | 3.61", "22.8 | 22.6 | 272.6 | 8.3 | 7.2 | 2.906 | 3.7", "24.5 | 20.8 | 304.9 | 11.8 | 8.3 | 3.084 | 3.89"]}, "tests_of_stability_r2SCAN": {"columns": ["strain_percent", "lowest_phonon", "stiffness_of_the_softest_long_wave_GPa"], "rows": ["7.0 | 2.15 THz at Γ | 6.1", "10.5 | 0.68i THz at Γ | –", "17.5 | 3.45i THz at Γ | –"]}, "path_PBEsol_strain_percent_and_stress_GPa": "0.0 0.0; 1.4 2.36; 3.5 5.86; 7.0 11.4; 10.5 16.3; 14.0 20.4; 17.5 23.4; 19.8 24.1; 21.0 24.1; 21.9 23.5; 22.8 22.5; 24.5 19.8", "path_RPBE_strain_percent_and_stress_GPa": "0.0 0.0; 1.4 1.95; 3.5 4.83; 7.0 9.4; 10.5 13.4; 12.2 14.9; 13.1 15.5; 14.0 15.3; 17.5 8.6", "at_the_highest_stress_r2SCAN": {"space_group": "P2/c (13)", "stresses_xx_yy_zz_yz_xz_xy_GPa_tension_positive": [0.01, 0.0, 0.03, 0.0, 24.2, 0.0], "bonds_in_the_cell_with_their_lengths_unstrained_and_here_ang": ["4 Zr–O: 2.40 to 2.68", "4 Zr–O: 2.07 to 2.10", "4 Zr–O: 2.40 to 2.41", "4 Zr–O: 2.07 to 2.00"], "structure": {"cell_ang": [[3.427, 0.0, 0.0], [0.701, 0.0, 3.767], [0.0, -5.475, 0.0]], "atoms_ang": ["Zr 0.000 -0.085 0.000", "Zr 2.064 -2.652 1.883", "O 0.351 -0.951 1.883", "O 0.351 -3.682 1.883", "O 1.714 -1.786 0.000", "O 1.714 -4.531 0.000"]}}, "gaps_there_on_HSE06's_mesh_eV": {"HSE06": 4.52, "r2SCAN": 3.52}, "run_times": ["r²SCAN relaxation of the crystal, in VASP (6 atoms): 273 s on 16 vCPUs (AMD EPYC).", "r²SCAN relaxations along the path, in VASP (6 atoms): 1,000 s on 16 vCPUs (AMD EPYC).", "HSE06 single point at the peak, in VASP (6 atoms): 354 s on 32 vCPUs (AMD EPYC).", "r²SCAN single point at the peak, in VASP (6 atoms): 43 s on 16 vCPUs (AMD EPYC).", "r²SCAN phonons and stiffness of the unstrained crystal, in VASP (24 atoms): 477 s on 32 vCPUs (AMD EPYC).", "r²SCAN phonons and stiffness of the strained crystal, in VASP, 3 runs (24 atoms): 1,015 to 1,833 s each on 32 vCPUs (AMD EPYC, Intel Xeon).", "PBEsol relaxation of the crystal, in VASP (6 atoms): 50 s on 16 vCPUs (AMD EPYC).", "PBEsol relaxations along the path, in VASP (6 atoms): 585 s on 16 vCPUs (Intel Xeon).", "RPBE relaxation of the crystal, in VASP (6 atoms): 67 s on 16 vCPUs (Intel Xeon).", "RPBE relaxations along the path, in VASP (6 atoms): 752 s on 16 vCPUs (AMD EPYC)."]}